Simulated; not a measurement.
{"material": "Fm-3m PbS(111) on Pnma MgB₄(100)", "family": "junctions of semiconductors and insulators", "design": {"substrate": "MgB4", "film": "PbS", "fit": 1}, "method": "One abrupt interface between two stoichiometric slabs in vacuum, at 0 K, with the film strained to the substrate. Indices are on the axes of each space group's standard setting. Each crystal was relaxed beforehand in r²SCAN+rVV10 in VASP. The learned potential PET-MAD ranked its faces and endings, and with D3 chose the arrangement, and but for magnetic metals and some other magnets set the film's thinning and inner displacements and each slab's far face, which DFT holds as they are. r²SCAN+rVV10 in our DFT code (PAW, 480 eV, dipole correction) relaxed up to 6 Å on each side of the interface, and the same atoms of each slab alone, for up to three pairs of endings. The values are those of the pair with the highest work of separation less the cost of its two cuts, which is the potential's less what the bare slabs gain in DFT. Band edges are those of the unstrained bulk crystals in HSE06, plus any spin–orbit shift, lined up by the atoms' potentials in each slab's middle, and followed to the interface along any field there. The spin–orbit shifts of PbS are HSE06's own, on that build. They're how far the whole zone's edges move, against the mean potential, when the coupling is turned on. A bare slab's levels follow its field only until a band edge reaches the Fermi level, but the dipole follows it all the way, as the joined cell's levels do.", "check_against_measurements": {"summary": "The valence offsets were compared with published measurements on 103 pairs, whatever face was measured, and the conduction offsets on 40, many of them derived from measured gaps. They were 0.91 and 0.93 eV off (root mean square). Half of the valence offsets were within 0.38 eV, but 19 missed by over 1 eV, and the worst by 3.9 eV. Sorted afterwards, those with a face that is said to be made neutral by a partly filled plane, or with a warning of a field, did no better than predicting no change, and those with a gap of over 6 eV were about 1.2 eV off. The work and the dipole are unchecked. About a fifth of the library was added after this comparison: most of its magnets, ordered alloys and semimetals, every crystal of over 24 atoms, and those with Pr, Nd or a noble gas.", "properties": {"valence offset": {"bar": "missed, with a mean error in a change of 0.92 eV, against a bar of 0.35 and 1.76 for predicting no change", "least_change_taken_as_resolved": "0.95 eV"}, "conduction offset": {"bar": "missed, with a mean error in a change of 0.70 eV, against a bar of 0.35 and 1.42 for predicting no change", "least_change_taken_as_resolved": "0.95 eV"}}}, "known_limit": "Our DFT code often warns that a k-mesh, which is shifted off Γ, lacks the crystal's symmetry. For 107 bulk crystals with that warning, the HSE06 gaps were within 0.1 eV of VASP's. Its effect on the slabs is untested.", "warnings": ["Nothing tests how far the two crystals would react in time, or whether this interface could be grown. Other faces, endings or oxygen contents can give very different values."], "caution": "Some of these results are doubtful; see the notes after them.", "substrate": {"formula": "MgB4", "space_group": "Pnma", "lattice_lengths_A": [5.467, 4.377, 7.393], "face": "(100)", "cells_in_the_ending": 1, "outer_planes_before_relaxing": "MgB, B₂ at 0.5 Å, B at 1.0 Å, B at 1.3 Å", "on_the_relaxed_bare_face": "each element's outermost atom lies at a depth of 0.0 Å for B and 0.0 Å for Mg", "hse06_gap_eV": 0.66, "r2scan_rvv10_gap_without_spin_orbit_coupling_eV": 0.44, "spin_orbit_coupling_included": false, "bare_ionisation_energy_eV": null, "bare_electron_affinity_eV": null}, "film": {"formula": "PbS", "space_group": "Fm-3m", "lattice_lengths_A": [5.944, 5.944, 5.944], "face": "(111)", "cells_in_the_ending": 2, "outer_planes_before_relaxing": "Pb, S₂ at 1.7 Å", "on_the_relaxed_bare_face": "each element's outermost atom lies at a depth of 0.0 Å for Pb and 1.3 Å for S", "note": "The lattice lengths are the unstrained crystal's, and the bare levels the strained film's.", "hse06_gap_eV": 0.3, "r2scan_rvv10_gap_without_spin_orbit_coupling_eV": 0.59, "spin_orbit_coupling_included": true, "bare_ionisation_energy_eV": 4.06, "bare_electron_affinity_eV": 3.75}, "fit": "2 cells of PbS(111) on 1 of MgB₄(100), with [10-1] along [010], in 32.4 Å² and 108 atoms; the film is strained by +4.1% and +1.6% in the plane and −3.3% along its normal", "values": {"valence_offset_eV": null, "conduction_offset_eV": null, "work_of_separation_J_per_m2": 0.78, "shortest_distance_across_A": 2.5, "interface_dipole_eV": null, "alignment": null}, "standard_errors": {"valence_offset_eV": null, "conduction_offset_eV": null, "interface_dipole_eV": null}, "definitions": {"valence_offset_eV": "The film's valence edge less the substrate's.", "conduction_offset_eV": "The film's conduction edge less the substrate's.", "work_of_separation_J_per_m2": "The energy to part the interface into two relaxed slabs, with the film still strained.", "shortest_distance_across_A": "The shortest distance between an atom of the substrate and one of the film.", "interface_dipole_eV": "How far joining raises the film's levels against the substrate's, from where a common vacuum level puts them.", "standard_errors": "Rough allowances for tied endings, a field in a slab, charge in r²SCAN's bands or a semimetal's gap on the k-mesh. They aren't statistical, and leave out the method's own error."}, "search": ["the learned potential PET-MAD, with D3's dispersion, relaxed 32 placings, and has a work of separation of 0.84 J/m² for this one", "MgB₄ ends, before relaxing and in one cell of its face, in MgB, B₂ at 0.5 Å, B at 1.0 Å, B at 1.3 Å", "PbS(111) is made neutral by a partly filled outer plane, and ends, before relaxing and in 2 cells of its face, in Pb, S₂ at 1.7 Å"], "other_endings": [], "bonding": "shortest distance across 2.50 Å (S–Mg, the film's atom first); contacts within 1.17 times their covalent radii and 0.7 Å of both atoms' shortest: S–Mg 3.1 per nm² at 2.50 Å, Pb–Mg 3.1 per nm² at 3.24 Å", "structure": {"cell_A": [[4.377, 0.0, 0.0], [0.0, 7.393, 0.0], [0.0, 0.0, 60.48]], "symbols": "Mg B B B B B B B B Mg Mg B B B B B B B B Mg Mg B B B B B B B B Mg Mg B B B B B B B B Mg Mg B B B B B B B B Mg Mg B B B B B B B B Mg Mg B B B B B B B B Mg Mg B B B B B B B B Mg Pb S S Pb Pb S S Pb Pb S S Pb Pb S S Pb Pb S S Pb Pb S S Pb Pb S S Pb", "substrate_atoms": 80, "positions_from_the_learned_potential_A": [[1.1, 6.39, 7.88], [1.09, 2.84, 7.88], [0.28, 4.25, 7.91], [1.9, 4.25, 7.91], [1.09, 1.24, 8.37], [3.28, 5.04, 8.34], [4.12, 0.55, 9.13], [2.45, 0.55, 9.13], [3.28, 6.38, 9.42], [3.28, 2.72, 9.1], [1.1, 4.65, 10.18], [1.09, 1.08, 10.2], [0.25, 6.91, 10.5], [1.93, 6.91, 10.5], [1.09, 2.53, 11.06], [3.28, 6.22, 11.28], [4.12, 3.22, 11.79], [2.45, 3.23, 11.79], [3.28, 4.79, 12.25], [3.28, 1.03, 12.29], [1.09, 6.37, 12.78], [1.09, 2.6, 12.82], [0.25, 4.16, 13.26], [1.93, 4.16, 13.26], [1.09, 1.13, 13.74], [3.28, 4.82, 14.06], [4.12, 0.46, 14.54], [2.44, 0.46, 14.54], [3.28, 6.3, 14.98], [3.28, 2.67, 15.02], [1.09, 4.72, 15.51], [1.09, 1.09, 15.55], [0.25, 6.93, 16.0], [1.93, 6.93, 16.0], [1.09, 2.57, 16.47], [3.28, 6.27, 16.79], [4.12, 3.23, 17.27], [2.44, 3.23, 17.27], [3.28, 4.79, 17.71], [3.28, 1.03, 17.76], [1.09, 6.37, 18.24], [1.09, 2.6, 18.29], [0.25, 4.16, 18.73], [1.93, 4.16, 18.73], [1.09, 1.13, 19.21], [3.28, 4.82, 19.53], [4.12, 0.46, 20.0], [2.44, 0.46, 20.0], [3.28, 6.3, 20.45], [3.28, 2.67, 20.49], [1.09, 4.72, 20.98], [1.09, 1.09, 21.02], [0.25, 6.93, 21.46], [1.93, 6.93, 21.46], [1.09, 2.57, 21.94], [3.28, 6.27, 22.26], [4.12, 3.23, 22.74], [2.44, 3.23, 22.74], [3.28, 4.79, 23.18], [3.28, 1.03, 23.22], [1.1, 6.39, 23.79], [1.09, 2.62, 23.78], [0.26, 4.17, 24.21], [1.93, 4.17, 24.21], [1.09, 1.18, 24.73], [3.28, 4.86, 24.96], [4.13, 0.48, 25.5], [2.44, 0.49, 25.49], [3.28, 6.33, 25.84], [3.29, 2.69, 25.91], [1.1, 4.67, 26.65], [1.09, 1.05, 26.59], [0.25, 6.9, 26.92], [1.93, 6.9, 26.92], [1.1, 2.42, 27.65], [3.28, 6.21, 27.65], [4.1, 3.22, 28.11], [2.47, 3.21, 28.11], [3.28, 4.63, 28.19], [3.29, 1.0, 28.74], [1.08, 1.01, 52.6], [3.27, 7.24, 51.31], [1.08, 3.15, 51.13], [3.26, 2.16, 49.56], [1.07, 5.82, 49.54], [1.08, 0.77, 47.85], [3.27, 4.69, 47.92], [1.07, 3.38, 46.21], [3.26, 7.08, 46.21], [3.26, 2.15, 44.55], [1.07, 5.85, 44.55], [3.26, 4.62, 42.89], [1.07, 0.92, 42.89], [1.07, 3.38, 41.23], [3.26, 7.08, 41.23], [1.07, 5.85, 39.57], [3.26, 2.15, 39.57], [3.26, 4.62, 37.91], [1.07, 0.92, 37.91], [3.26, 7.08, 36.25], [1.07, 3.38, 36.25], [1.07, 5.91, 34.7], [3.27, 2.18, 34.57], [1.09, 0.89, 32.73], [3.26, 4.51, 33.02], [3.28, 7.31, 30.98], [1.07, 3.42, 31.55], [1.08, 5.42, 29.82]], "relaxed_positions_A": [[1.1, 6.39, 7.88], [1.09, 2.84, 7.88], [0.28, 4.25, 7.91], [1.9, 4.25, 7.91], [1.09, 1.24, 8.37], [3.28, 5.04, 8.34], [4.12, 0.55, 9.13], [2.45, 0.55, 9.13], [3.28, 6.38, 9.42], [3.28, 2.72, 9.1], [1.1, 4.65, 10.18], [1.09, 1.08, 10.2], [0.25, 6.91, 10.5], [1.93, 6.91, 10.5], [1.09, 2.53, 11.06], [3.28, 6.22, 11.28], [4.12, 3.22, 11.79], [2.45, 3.23, 11.79], [3.28, 4.79, 12.25], [3.28, 1.03, 12.29], [1.09, 6.37, 12.78], [1.09, 2.6, 12.82], [0.25, 4.16, 13.26], [1.93, 4.16, 13.26], [1.09, 1.13, 13.74], [3.28, 4.82, 14.06], [4.12, 0.46, 14.54], [2.44, 0.46, 14.54], [3.28, 6.3, 14.98], [3.28, 2.67, 15.02], [1.09, 4.72, 15.51], [1.09, 1.09, 15.55], [0.25, 6.93, 16.0], [1.93, 6.93, 16.0], [1.09, 2.57, 16.47], [3.28, 6.27, 16.79], [4.12, 3.23, 17.27], [2.44, 3.23, 17.27], [3.28, 4.79, 17.71], [3.28, 1.03, 17.76], [1.09, 6.37, 18.24], [1.09, 2.6, 18.29], [0.25, 4.16, 18.73], [1.93, 4.16, 18.73], [1.09, 1.13, 19.21], [3.28, 4.82, 19.53], [4.12, 0.46, 20.0], [2.44, 0.46, 20.0], [3.28, 6.3, 20.45], [3.28, 2.67, 20.49], [1.09, 4.72, 20.98], [1.09, 1.09, 21.02], [0.25, 6.93, 21.46], [1.93, 6.93, 21.46], [1.09, 2.57, 21.94], [3.28, 6.27, 22.26], [4.12, 3.23, 22.74], [2.44, 3.23, 22.74], [3.28, 4.79, 23.18], [3.28, 1.03, 23.22], [1.09, 6.37, 23.8], [1.09, 2.63, 23.75], [0.26, 4.17, 24.2], [1.93, 4.17, 24.2], [1.09, 1.19, 24.69], [3.28, 4.85, 24.96], [4.13, 0.5, 25.46], [2.44, 0.5, 25.46], [3.28, 6.34, 25.82], [3.28, 2.68, 25.88], [1.09, 4.7, 26.7], [1.09, 1.08, 26.52], [0.25, 6.91, 26.87], [1.93, 6.91, 26.87], [1.09, 2.37, 27.7], [3.28, 6.18, 27.59], [4.09, 3.12, 28.17], [2.48, 3.12, 28.17], [3.28, 4.56, 28.11], [3.28, 0.89, 28.77], [1.09, 0.94, 52.64], [3.28, 7.17, 51.35], [1.09, 3.08, 51.16], [3.27, 2.09, 49.59], [1.08, 5.75, 49.57], [1.09, 0.7, 47.88], [3.28, 4.62, 47.95], [1.08, 3.31, 46.24], [3.27, 7.01, 46.24], [3.27, 2.08, 44.58], [1.08, 5.78, 44.58], [3.27, 4.55, 42.92], [1.08, 0.85, 42.92], [1.08, 3.31, 41.26], [3.27, 7.01, 41.26], [1.08, 5.78, 39.6], [3.27, 2.08, 39.6], [3.27, 4.55, 37.95], [1.08, 0.85, 37.95], [3.27, 7.01, 36.29], [1.08, 3.31, 36.29], [1.08, 5.86, 34.69], [3.27, 2.09, 34.57], [1.08, 0.83, 32.87], [3.27, 4.45, 33.04], [3.28, 7.16, 31.01], [1.08, 3.35, 31.55], [1.09, 5.38, 29.86]], "largest_force_eV_per_A": 0.041}, "notes_on_the_results": {"warnings": ["Alone, the slab of MgB₄ has states deep in its gap, as a face that isn't fully reconstructed does. Its bare levels, the dipole and the work may therefore be far from a real surface's, and so may the line-up where the crystals hardly bond.", "PbS's bare levels, and so the dipole, are those of its partly filled plane, and may be far from a real surface's. So may the line-up, where the crystals hardly bond.", "Spin–orbit coupling may close or invert PbS's gap, so its edges may be out by a few tenths of an eV.", "Alone, the slab of MgB₄ has rearranged, moving an atom of Mg by 1.3 Å. Its bare levels are that slab's, and the work is measured against it.", "The comparison with measurements had no search of the whole zone, and took every spin–orbit shift from r²SCAN, so it doesn't test how the edges of PbS are found here."], "why_null": "Values of bare_ionisation_energy_eV, bare_electron_affinity_eV, valence_offset_eV, conduction_offset_eV, interface_dipole_eV and alignment that aren't known to be sound are left out."}, "run_times": ["structure search with the learned potential PET-MAD and D3 (108 atoms): 358 s on 16 vCPUs (AMD EPYC).", "r²SCAN+rVV10 potentials and edges of a bulk crystal in our DFT code, 2 runs (2 to 20 atoms): 4 to 5 s each on 16 vCPUs (AMD EPYC).", "HSE06 band edges of a bulk crystal in our DFT code, 2 runs (2 to 20 atoms): 6 to 8 s each on 16 vCPUs (AMD EPYC).", "r²SCAN+rVV10 relaxation of a slab in our DFT code, 3 runs (28 to 108 atoms): 39 to 249 s each on 16 vCPUs (Intel Xeon).", "r²SCAN+rVV10 single point of a slab in our DFT code, 3 runs (28 to 108 atoms): 29 to 276 s each on 16 vCPUs (Intel Xeon).", "HSE06 band edges of MgB₄, at listed points and over the zone, in our DFT code (20 atoms): 13 s on 16 vCPUs (AMD EPYC).", "HSE06 band edges of PbS, at listed points and over the zone, in our DFT code (2 atoms): 9 s on 16 vCPUs (AMD EPYC).", "HSE06 band edges of PbS over the zone, without and with spin–orbit coupling, each started from r²SCAN, in our DFT code (2 atoms): 54 s on 16 vCPUs (Intel Xeon)."]}